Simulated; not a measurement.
{"series": "Paramagnetic Au on a cation's site, where that cation's formal charge and the defect's charge add to +2, with S = 1/2", "what_changes": "the host or the site, and with them perhaps the atom that holds the spin", "about": "These values are gathered from the members' own records, and the series may have further members that aren't given here. A pair of members is compared in the methods that have both. The methods disagree on it if two put it in opposite orders, each by more than any stated margin, and it's otherwise too close to tell if one is within that margin. Signs are counted likewise. A percentage is null where the mean size is within the margin. Agreement between methods doesn't show that they're right.", "quantities": [{"quantity": "the isotropic hyperfine coupling of ¹⁹⁷Au, in MHz", "methods_and_checks": ["These are calculated by DFT in VASP, in HSE06, a dielectric-dependent PBE0, r²SCAN and PBEsol, all at HSE06's static structure, with no spin–orbit coupling. Even in the hybrids, a small isotropic part can be off by tens of per cent or more for that reason, as each record's tests on radicals show. Each cell has one k-point. For the same spin density a coupling goes as 1/S. Against measured couplings, HSE06's median error in size was 7% for nuclei other than transition-metal guests' own, which passed our check, and 39% for those, which missed it: d³ and d⁵ ions were too small, and the d⁷ and d⁸ ions of Co, Ni and Cu too large."], "members": [{"member": "Au_Al(-1) in wurtzite AlN", "HSE06": -109.0, "DD-PBE0": -108.0, "r²SCAN": -84.4}, {"member": "Au_Al(-1) in α-Al₂O₃", "HSE06": -158.0, "DD-PBE0": -171.0, "r²SCAN": -144.0}, {"member": "Au_Ga(-1) in crystalline InGaZnO₄, with Ga and Zn ordered in rows", "HSE06": -15.0, "DD-PBE0": -15.2, "r²SCAN": 17.8, "PBEsol": 53.2}, {"member": "Au_Ga(-1) in wurtzite GaN", "HSE06": -116.0, "DD-PBE0": -105.0, "r²SCAN": -91.3}, {"member": "Au_Ga(-1) in zinc-blende GaAs", "note": "its one k-point may be rough. In PBEsol this coupling differs between the one k-point and a mesh by 12% of the larger."}, {"member": "Au_Ga(-1) in zinc-blende GaP", "note": "In PBEsol this coupling differs between the one k-point and a mesh by 11% of the larger."}, {"member": "Au_Ga(-1) in β-Ga₂O₃", "note": "on site 2 of Ga's 2 kinds (6 O at a mean 2.00 Å in the crystal)", "HSE06": -192.0, "DD-PBE0": -196.0, "r²SCAN": -183.0}, {"member": "Au_Hf(-2) in Hf₀.₅Zr₀.₅O₂ in hafnia's polar orthorhombic form, with Hf and Zr in alternate (001) planes", "note": "a small coupling of Zr is rough", "HSE06": -201.0, "DD-PBE0": -190.0, "r²SCAN": -191.0}, {"member": "Au_Hf(-2) in monoclinic HfO₂", "HSE06": -200.0, "DD-PBE0": -193.0, "r²SCAN": -191.0}, {"member": "Au_In(-1) in zinc-blende InP"}, {"member": "Au_Mg(0) in rock-salt MgO", "HSE06": -192.0, "DD-PBE0": -211.0, "r²SCAN": -174.0}, {"member": "Au_Si(-2) in α-quartz SiO₂", "HSE06": 464.0, "DD-PBE0": 436.0, "r²SCAN": 514.0}, {"member": "Au_Si(-2) in β-Si₃N₄", "HSE06": -54.6, "DD-PBE0": -56.3, "r²SCAN": -31.4}, {"member": "Au_Ti(-2) in tetragonal SrTiO₃", "note": "its own record has a further note; never the lowest charge", "HSE06": -177.0, "DD-PBE0": -161.0, "r²SCAN": -161.0, "PBEsol": -108.0}, {"member": "Au_Zn(0) in wurtzite ZnO", "HSE06": 162.0, "DD-PBE0": 165.0, "r²SCAN": 200.0, "PBEsol": 211.0}, {"member": "Au_Zr(-2) in monoclinic ZrO₂", "note": "a small coupling of Zr is rough", "HSE06": -198.0, "DD-PBE0": -187.0, "r²SCAN": -189.0}]}, {"quantity": "the net spin in the space that is nearer to the guest than to any other atom, in electrons", "methods_and_checks": ["These are calculated by DFT in VASP, in HSE06, a dielectric-dependent PBE0, r²SCAN and PBEsol, all at HSE06's static structure, with no spin–orbit coupling. Even in the hybrids, a small isotropic part can be off by tens of per cent or more for that reason, as each record's tests on radicals show. Each cell has one k-point. For the same spin density a coupling goes as 1/S. Against measured couplings, HSE06's median error in size was 7% for nuclei other than transition-metal guests' own, which passed our check, and 39% for those, which missed it: d³ and d⁵ ions were too small, and the d⁷ and d⁸ ions of Co, Ni and Cu too large."], "members": [{"member": "Au_Al(-1) in wurtzite AlN", "HSE06": 0.396, "DD-PBE0": 0.396, "r²SCAN": 0.376, "PBEsol": 0.354}, {"member": "Au_Al(-1) in α-Al₂O₃", "HSE06": 0.572, "DD-PBE0": 0.593, "r²SCAN": 0.54, "PBEsol": 0.505}, {"member": "Au_Ga(-1) in crystalline InGaZnO₄, with Ga and Zn ordered in rows", "HSE06": 0.538, "DD-PBE0": 0.54, "r²SCAN": 0.494, "PBEsol": 0.456}, {"member": "Au_Ga(-1) in wurtzite GaN", "HSE06": 0.417, "DD-PBE0": 0.408, "r²SCAN": 0.392, "PBEsol": 0.37}, {"member": "Au_Ga(-1) in zinc-blende GaAs", "note": "its one k-point may be rough", "HSE06": 0.199, "DD-PBE0": 0.18, "r²SCAN": 0.189, "PBEsol": 0.158}, {"member": "Au_Ga(-1) in zinc-blende GaP", "HSE06": 0.228, "DD-PBE0": 0.213, "r²SCAN": 0.213, "PBEsol": 0.186}, {"member": "Au_Ga(-1) in β-Ga₂O₃", "note": "on site 2 of Ga's 2 kinds (6 O at a mean 2.00 Å in the crystal)", "HSE06": 0.584, "DD-PBE0": 0.59, "r²SCAN": 0.553, "PBEsol": 0.516}, {"member": "Au_Hf(-2) in Hf₀.₅Zr₀.₅O₂ in hafnia's polar orthorhombic form, with Hf and Zr in alternate (001) planes", "note": "a small coupling of Zr is rough", "HSE06": 0.563, "DD-PBE0": 0.554, "r²SCAN": 0.528, "PBEsol": 0.49}, {"member": "Au_Hf(-2) in monoclinic HfO₂", "HSE06": 0.553, "DD-PBE0": 0.548, "r²SCAN": 0.522, "PBEsol": 0.486}, {"member": "Au_In(-1) in zinc-blende InP", "HSE06": 0.221, "DD-PBE0": 0.203, "r²SCAN": 0.204, "PBEsol": 0.173}, {"member": "Au_Mg(0) in rock-salt MgO", "HSE06": 0.544, "DD-PBE0": 0.564, "r²SCAN": 0.518, "PBEsol": 0.489}, {"member": "Au_Si(-2) in α-quartz SiO₂", "HSE06": 0.609, "DD-PBE0": 0.661, "r²SCAN": 0.566, "PBEsol": 0.526}, {"member": "Au_Si(-2) in β-Si₃N₄", "HSE06": 0.481, "DD-PBE0": 0.483, "r²SCAN": 0.454, "PBEsol": 0.423}, {"member": "Au_Ti(-2) in tetragonal SrTiO₃", "note": "its own record has a further note; never the lowest charge", "HSE06": 0.562, "DD-PBE0": 0.541, "r²SCAN": 0.515, "PBEsol": 0.471}, {"member": "Au_Zn(0) in wurtzite ZnO", "HSE06": 0.48, "DD-PBE0": 0.475, "r²SCAN": 0.412, "PBEsol": 0.335}, {"member": "Au_Zr(-2) in monoclinic ZrO₂", "note": "a small coupling of Zr is rough", "HSE06": 0.547, "DD-PBE0": 0.538, "r²SCAN": 0.513, "PBEsol": 0.475}], "agreement": {"margin": 0.02, "all methods": {"on_each_member's_sign": {"disagree": 0}, "on_each_pair's_order": {"agree": 93, "disagree": 1, "too_close_to_tell": 26}}, "DD-PBE0 against HSE06": {"on_each_member's_sign": {"disagree": 0}, "on_each_pair's_order": {"agree": 98, "disagree": 0, "too_close_to_tell": 22}, "mean_difference": -0.000437, "mean_absolute_difference_as_percent_of_the_mean_size": 2.8}, "r²SCAN against HSE06": {"on_each_member's_sign": {"disagree": 0}, "on_each_pair's_order": {"agree": 97, "disagree": 0, "too_close_to_tell": 23}, "mean_difference": -0.0316, "mean_absolute_difference_as_percent_of_the_mean_size": 6.7, "mean_absolute_difference_in_changes_between_members_as_percent_of_their_mean_size": 10.8}, "PBEsol against HSE06": {"on_each_member's_sign": {"disagree": 0}, "on_each_pair's_order": {"agree": 94, "disagree": 1, "too_close_to_tell": 25}, "mean_difference": -0.0676, "mean_absolute_difference_as_percent_of_the_mean_size": 14.4, "mean_absolute_difference_in_changes_between_members_as_percent_of_their_mean_size": 18.3}}}]}